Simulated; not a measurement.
{"formula": "Ta3AsP6O24", "space_group": "R3", "property": "infrared spectrum", "method": {"name": "r²SCAN, from the harmonic vibrations at Γ and the Born charges", "program": "dft", "known_error": "In our tests of r²SCAN on 200 measured infrared and Raman lines of 41 crystals, half of the frequencies were within 1.6% and nine in ten within 7%, soft ones worst, but no intensity was compared with a measurement."}, "notes": ["By symmetry, the optical modes are 33A + 33E, seen in both Raman and infrared spectra.", "Only a few kinds of bond are examined in naming a mode's motion, so it may also stretch others.", "The lines are at their harmonic, transverse frequencies. Stability away from Γ wasn't calculated. Intensities are areas, averaged over directions and for a mole of the formula as it's written. A relative one has the largest as 100. Brackets give the direction of the field that is absorbed. Only the main shares of the kinetic energy are given.", "The values leave out spin–orbit coupling.", "The remaining notes are on the crystal's structure and ground state.", "In a wide-gap oxide of Ti, V, Nb, Ta, Mo or W, the gap in r²SCAN is typically 0 to 15% below the measured edge of absorption, by our tests."], "structure": {"cell": {"a": 8.644, "c": 22.398}, "sites": [["Ta", "3a", 0, 0, 0], ["Ta", "3a", 0, 0, 0.215], ["Ta", "3a", 0, 0, 0.4963], ["As", "3a", 0, 0, 0.7104], ["P", "9b", 0.008, 0.2812, 0.1056], ["P", "9b", 0.0532, 0.668, 0.2733], ["O", "9b", 0.0184, 0.1892, 0.1631], ["O", "9b", 0.0213, 0.8257, 0.5492], ["O", "9b", 0.0661, 0.2069, 0.0525], ["O", "9b", 0.0772, 0.2365, 0.7647], ["O", "9b", 0.1468, 0.6751, 0.9289], ["O", "9b", 0.1563, 0.4787, 0.1129], ["O", "9b", 0.1839, 0.735, 0.3245], ["O", "9b", 0.1796, 0.7286, 0.6195]], "relaxed_in": "r²SCAN", "starting_structure": "a guess, made by putting other elements into another crystal's structure, and relaxing or resizing it with learned potentials"}, "values": {"infrared_active_lines": 66, "strongest_line_cm-1": 932, "its_intensity_km_per_mol": 12891, "total_intensity_km_per_mol": 50750, "highest_polar_longitudinal_frequency_cm-1": 1259, "lines": [{"frequency_cm-1": 58, "symmetry": "E (⊥ c)", "relative_intensity": 2, "raman_active": true, "kinetic_energy": "O 75%"}, {"frequency_cm-1": 60, "symmetry": "A (∥ c)", "relative_intensity": 1, "raman_active": true, "kinetic_energy": "O 65%"}, {"frequency_cm-1": 72, "symmetry": "E (⊥ c)", "relative_intensity": 2, "raman_active": true, "kinetic_energy": "O 66%, Ta 24%", "motion": "turns PO₄ groups"}, {"frequency_cm-1": 110, "symmetry": "A (∥ c)", "relative_intensity": 0, "raman_active": true, "kinetic_energy": "Ta 57%, O 30%"}, {"frequency_cm-1": 112, "symmetry": "E (⊥ c)", "relative_intensity": 0, "raman_active": true, "kinetic_energy": "O 61%, Ta 23%"}, {"frequency_cm-1": 121, "symmetry": "A (∥ c)", "relative_intensity": 0, "raman_active": true, "kinetic_energy": "O 35%, Ta 30%, P 18%"}, {"frequency_cm-1": 126, "symmetry": "E (⊥ c)", "relative_intensity": 0, "raman_active": true, "kinetic_energy": "O 36%, Ta 26%, As 24%"}, {"frequency_cm-1": 135, "symmetry": "E (⊥ c)", "relative_intensity": 0, "raman_active": true, "kinetic_energy": "O 53%, Ta 31%, P 15%"}, {"frequency_cm-1": 144, "symmetry": "A (∥ c)", "relative_intensity": 0, "raman_active": true, "kinetic_energy": "O 81%", "motion": "turns PO₄ groups"}, {"frequency_cm-1": 145, "symmetry": "E (⊥ c)", "relative_intensity": 0, "raman_active": true, "kinetic_energy": "O 69%"}, {"frequency_cm-1": 155, "symmetry": "A (∥ c)", "relative_intensity": 0, "raman_active": true, "kinetic_energy": "O 74%"}, {"frequency_cm-1": 171, "symmetry": "A (∥ c)", "relative_intensity": 0, "raman_active": true, "kinetic_energy": "O 73%"}, {"frequency_cm-1": 180, "symmetry": "A (∥ c)", "relative_intensity": 3, "raman_active": true, "kinetic_energy": "O 68%"}, {"frequency_cm-1": 182, "symmetry": "E (⊥ c)", "relative_intensity": 0, "raman_active": true, "kinetic_energy": "O 67%, P 16%"}, {"frequency_cm-1": 193, "symmetry": "A (∥ c)", "relative_intensity": 2, "raman_active": true, "kinetic_energy": "O 85%", "motion": "turns PO₄ groups"}, {"frequency_cm-1": 205, "symmetry": "E (⊥ c)", "relative_intensity": 3, "raman_active": true, "kinetic_energy": "O 73%"}, {"frequency_cm-1": 212, "symmetry": "E (⊥ c)", "relative_intensity": 13, "raman_active": true, "kinetic_energy": "O 66%, Ta 19%"}, {"frequency_cm-1": 216, "symmetry": "A (∥ c)", "relative_intensity": 0, "raman_active": true, "kinetic_energy": "O 53%, Ta 39%"}, {"frequency_cm-1": 228, "symmetry": "A (∥ c)", "relative_intensity": 8, "raman_active": true, "kinetic_energy": "O 74%"}, {"frequency_cm-1": 232, "symmetry": "E (⊥ c)", "relative_intensity": 15, "raman_active": true, "kinetic_energy": "O 61%, Ta 26%"}, {"frequency_cm-1": 256, "symmetry": "A (∥ c)", "relative_intensity": 6, "raman_active": true, "kinetic_energy": "O 69%, Ta 25%"}, {"frequency_cm-1": 264, "symmetry": "E (⊥ c)", "relative_intensity": 2, "raman_active": true, "kinetic_energy": "O 76%"}, {"frequency_cm-1": 280, "symmetry": "A (∥ c)", "relative_intensity": 1, "raman_active": true, "kinetic_energy": "O 81%"}, {"frequency_cm-1": 284, "symmetry": "E (⊥ c)", "relative_intensity": 0, "raman_active": true, "kinetic_energy": "O 86%"}, {"frequency_cm-1": 296, "symmetry": "E (⊥ c)", "relative_intensity": 6, "raman_active": true, "kinetic_energy": "O 77%, Ta 17%"}, {"frequency_cm-1": 306, "symmetry": "A (∥ c)", "relative_intensity": 0, "raman_active": true, "kinetic_energy": "O 76%, P 15%", "motion": "shifts PO₄ groups"}, {"frequency_cm-1": 316, "symmetry": "E (⊥ c)", "relative_intensity": 13, "raman_active": true, "kinetic_energy": "O 88%"}, {"frequency_cm-1": 331, "symmetry": "A (∥ c)", "relative_intensity": 8, "raman_active": true, "kinetic_energy": "O 92%", "motion": "turns PO₄ groups"}, {"frequency_cm-1": 345, "symmetry": "E (⊥ c)", "relative_intensity": 3, "raman_active": true, "kinetic_energy": "O 88%"}, {"frequency_cm-1": 366, "symmetry": "A (∥ c)", "relative_intensity": 0, "raman_active": true, "kinetic_energy": "O 86%"}, {"frequency_cm-1": 377, "symmetry": "E (⊥ c)", "relative_intensity": 3, "raman_active": true, "kinetic_energy": "O 97%", "motion": "bends PO₄ groups"}, {"frequency_cm-1": 400, "symmetry": "E (⊥ c)", "relative_intensity": 0, "raman_active": true, "kinetic_energy": "O 97%", "motion": "bends PO₄ groups"}, {"frequency_cm-1": 416, "symmetry": "E (⊥ c)", "relative_intensity": 0, "raman_active": true, "kinetic_energy": "O 96%", "motion": "bends PO₄ groups"}, {"frequency_cm-1": 417, "symmetry": "A (∥ c)", "relative_intensity": 0, "raman_active": true, "kinetic_energy": "O 97%", "motion": "bends PO₄ groups"}, {"frequency_cm-1": 428, "symmetry": "A (∥ c)", "relative_intensity": 0, "raman_active": true, "kinetic_energy": "O 93%", "motion": "bends PO₄ groups"}, {"frequency_cm-1": 429, "symmetry": "A (∥ c)", "relative_intensity": 0, "raman_active": true, "kinetic_energy": "O 95%", "motion": "bends PO₄ groups"}, {"frequency_cm-1": 431, "symmetry": "E (⊥ c)", "relative_intensity": 0, "raman_active": true, "kinetic_energy": "O 96%", "motion": "bends PO₄ groups"}, {"frequency_cm-1": 458, "symmetry": "A (∥ c)", "relative_intensity": 0, "raman_active": true, "kinetic_energy": "O 92%", "motion": "bends PO₄ groups"}, {"frequency_cm-1": 539, "symmetry": "E (⊥ c)", "relative_intensity": 3, "raman_active": true, "kinetic_energy": "O 61%, P 37%", "motion": "bends PO₄ groups"}, {"frequency_cm-1": 541, "symmetry": "A (∥ c)", "relative_intensity": 0, "raman_active": true, "kinetic_energy": "O 67%, P 31%", "motion": "bends PO₄ groups"}, {"frequency_cm-1": 560, "symmetry": "E (⊥ c)", "relative_intensity": 2, "raman_active": true, "kinetic_energy": "O 63%, P 35%", "motion": "bends PO₄ groups"}, {"frequency_cm-1": 561, "symmetry": "A (∥ c)", "relative_intensity": 0, "raman_active": true, "kinetic_energy": "O 59%, P 39%", "motion": "bends PO₄ groups"}, {"frequency_cm-1": 571, "symmetry": "E (⊥ c)", "relative_intensity": 0, "raman_active": true, "kinetic_energy": "O 56%, P 43%", "motion": "bends PO₄ groups"}, {"frequency_cm-1": 585, "symmetry": "E (⊥ c)", "relative_intensity": 0, "raman_active": true, "kinetic_energy": "O 57%, P 37%", "motion": "bends PO₄ groups"}, {"frequency_cm-1": 586, "symmetry": "A (∥ c)", "relative_intensity": 0, "raman_active": true, "kinetic_energy": "O 62%, P 36%", "motion": "bends PO₄ groups"}, {"frequency_cm-1": 598, "symmetry": "A (∥ c)", "relative_intensity": 0, "raman_active": true, "kinetic_energy": "O 53%, P 44%", "motion": "bends PO₄ groups"}, {"frequency_cm-1": 627, "symmetry": "E (⊥ c)", "relative_intensity": 0, "raman_active": true, "kinetic_energy": "O 59%, P 39%", "motion": "bends PO₄ groups"}, {"frequency_cm-1": 628, "symmetry": "A (∥ c)", "relative_intensity": 4, "raman_active": true, "kinetic_energy": "O 57%, P 43%", "motion": "bends PO₄ groups"}, {"frequency_cm-1": 645, "symmetry": "E (⊥ c)", "relative_intensity": 0, "raman_active": true, "kinetic_energy": "O 62%, P 34%", "motion": "bends PO₄ groups"}, {"frequency_cm-1": 654, "symmetry": "A (∥ c)", "relative_intensity": 0, "raman_active": true, "kinetic_energy": "O 62%, P 34%", "motion": "bends PO₄ groups"}, {"frequency_cm-1": 932, "symmetry": "E (⊥ c)", "relative_intensity": 100, "raman_active": true, "kinetic_energy": "O 64%, P 35%", "motion": "stretches P–O antisymmetrically"}, {"frequency_cm-1": 933, "symmetry": "A (∥ c)", "relative_intensity": 57, "raman_active": true, "kinetic_energy": "O 65%, P 35%", "motion": "stretches P–O antisymmetrically"}, {"frequency_cm-1": 946, "symmetry": "E (⊥ c)", "relative_intensity": 25, "raman_active": true, "kinetic_energy": "O 70%, P 30%", "motion": "stretches P–O antisymmetrically"}, {"frequency_cm-1": 959, "symmetry": "A (∥ c)", "relative_intensity": 0, "raman_active": true, "kinetic_energy": "O 64%, P 36%", "motion": "stretches P–O antisymmetrically"}, {"frequency_cm-1": 962, "symmetry": "E (⊥ c)", "relative_intensity": 11, "raman_active": true, "kinetic_energy": "O 70%, P 30%", "motion": "stretches P–O antisymmetrically"}, {"frequency_cm-1": 977, "symmetry": "E (⊥ c)", "relative_intensity": 13, "raman_active": true, "kinetic_energy": "O 69%, P 31%", "motion": "stretches P–O antisymmetrically"}, {"frequency_cm-1": 1049, "symmetry": "E (⊥ c)", "relative_intensity": 8, "raman_active": true, "kinetic_energy": "O 82%, P 18%", "motion": "stretches P–O"}, {"frequency_cm-1": 1054, "symmetry": "A (∥ c)", "relative_intensity": 14, "raman_active": true, "kinetic_energy": "O 88%", "motion": "stretches P–O"}, {"frequency_cm-1": 1068, "symmetry": "E (⊥ c)", "relative_intensity": 6, "raman_active": true, "kinetic_energy": "O 91%", "motion": "stretches P–O"}, {"frequency_cm-1": 1072, "symmetry": "E (⊥ c)", "relative_intensity": 13, "raman_active": true, "kinetic_energy": "O 76%, P 23%", "motion": "stretches P–O"}, {"frequency_cm-1": 1080, "symmetry": "A (∥ c)", "relative_intensity": 12, "raman_active": true, "kinetic_energy": "O 72%, P 28%", "motion": "stretches P–O"}, {"frequency_cm-1": 1111, "symmetry": "A (∥ c)", "relative_intensity": 3, "raman_active": true, "kinetic_energy": "O 91%", "motion": "stretches P–O"}, {"frequency_cm-1": 1152, "symmetry": "E (⊥ c)", "relative_intensity": 21, "raman_active": true, "kinetic_energy": "O 60%, P 40%", "motion": "stretches P–O antisymmetrically"}, {"frequency_cm-1": 1206, "symmetry": "A (∥ c)", "relative_intensity": 0, "raman_active": true, "kinetic_energy": "O 72%, P 28%", "motion": "stretches P–O antisymmetrically"}, {"frequency_cm-1": 1219, "symmetry": "A (∥ c)", "relative_intensity": 2, "raman_active": true, "kinetic_energy": "O 73%, P 27%", "motion": "stretches P–O antisymmetrically"}, {"frequency_cm-1": 1259, "symmetry": "A (∥ c)", "relative_intensity": 0, "raman_active": true, "kinetic_energy": "O 63%, P 37%", "motion": "stretches P–O antisymmetrically"}]}, "ground_state": {"method": "r²SCAN", "program": "dft", "energy_above_hull_meV_per_atom": 0, "magnetic_order": "none"}, "notes_on_the_results": {"notes": ["The Born charges, as means over directions and each element's atoms, are 6.92 for Ta, 5.27 for As, 4.66 for P and −2.25 for O. A line's dipole needn't follow from the mean Born charges, since their principal values run from 3.51 to 5.60 for P and from −5.13 to −0.87 for O."]}, "run_times": {"this_property": ["r²SCAN DFPT Γ-point phonons, permittivity and Born charges with their ground state (34 atoms, 25 k-points, further k-points of its own for the field's response): 1.7 min on 16 vCPUs (Intel Xeon)."]}}